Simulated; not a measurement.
{"material": "Fm-3m MgSe(100) on Pnma YScO₃(001)", "family": "junctions of semiconductors and insulators", "design": {"substrate": "YScO3", "film": "MgSe", "fit": 1}, "method": "One abrupt interface between two stoichiometric slabs in vacuum, at 0 K, with the film strained to the substrate. Indices are on the axes of each space group's standard setting. Each crystal was relaxed beforehand in r²SCAN+rVV10 in VASP. The learned potential PET-MAD ranked its faces and endings, and with D3 chose the arrangement, and but for magnetic metals and some other magnets set the film's thinning and inner displacements and each slab's far face, which DFT holds as they are. r²SCAN+rVV10 in our DFT code (PAW, 480 eV, dipole correction) relaxed up to 6 Å on each side of the interface, and the same atoms of each slab alone, for up to three pairs of endings. The values are those of the pair with the highest work of separation less the cost of its two cuts, which is the potential's less what the bare slabs gain in DFT. Band edges are those of the unstrained bulk crystals in HSE06, plus any spin–orbit shift from r²SCAN in VASP, lined up by the atoms' potentials in each slab's middle, and followed to the interface along any field there.", "check_against_measurements": {"summary": "The valence offsets were compared with published measurements on 103 pairs, whatever face was measured, and the conduction offsets on 40, many of them derived from measured gaps. They were 0.91 and 0.93 eV off (root mean square). Half of the valence offsets were within 0.38 eV, but 19 missed by over 1 eV, and the worst by 3.9 eV. Sorted afterwards, those with a face that is said to be made neutral by a partly filled plane, or with a warning of a field, did no better than predicting no change, and those with a gap of over 6 eV were about 1.2 eV off. The work and the dipole are unchecked. About a fifth of the library was added after this comparison: most of its magnets, ordered alloys and semimetals, every crystal of over 24 atoms, and those with Pr, Nd or a noble gas.", "properties": {"valence offset": {"bar": "missed, with a mean error in a change of 0.92 eV, against a bar of 0.35 and 1.76 for predicting no change", "least_change_taken_as_resolved": "0.95 eV"}, "conduction offset": {"bar": "missed, with a mean error in a change of 0.70 eV, against a bar of 0.35 and 1.42 for predicting no change", "least_change_taken_as_resolved": "0.95 eV"}}}, "known_limit": "Our DFT code often warns that a k-mesh, which is shifted off Γ, lacks the crystal's symmetry. For 107 bulk crystals with that warning, the HSE06 gaps were within 0.1 eV of VASP's. Its effect on the slabs is untested.", "warnings": ["Nothing tests how far the two crystals would react in time, or whether this interface could be grown. Other faces, endings or oxygen contents can give very different values."], "substrate": {"formula": "YScO3", "space_group": "Pnma", "lattice_lengths_A": [5.715, 7.888, 5.417], "face": "(001)", "cells_in_the_ending": 1, "outer_planes_before_relaxing": "O₂, O at 0.3 Å, Y₂Sc₂ at 1.0 Å, O at 1.7 Å", "on_the_relaxed_bare_face": "each element's outermost atom lies at a depth of 0.0 Å for O, 0.5 Å for Y and 0.8 Å for Sc", "hse06_gap_eV": 6.3, "r2scan_rvv10_gap_without_spin_orbit_coupling_eV": 5.03, "spin_orbit_coupling_included": true, "bare_ionisation_energy_eV": 6.74, "bare_electron_affinity_eV": 0.44}, "film": {"formula": "MgSe", "space_group": "Fm-3m", "lattice_lengths_A": [5.451, 5.451, 5.451], "face": "(100)", "cells_in_the_ending": 1, "outer_planes_before_relaxing": "MgSe, MgSe at 2.7 Å", "on_the_relaxed_bare_face": "each element's outermost atom lies at a depth of 0.0 Å for Se and 0.2 Å for Mg", "note": "The lattice lengths are the unstrained crystal's, and the bare levels the strained film's.", "hse06_gap_eV": 2.54, "r2scan_rvv10_gap_without_spin_orbit_coupling_eV": 2.47, "spin_orbit_coupling_included": true, "bare_ionisation_energy_eV": 5.5, "bare_electron_affinity_eV": 2.96}, "fit": "6 cells of MgSe(100) on 2 of YScO₃(001), with [011] along [010], in 90.2 Å² and 224 atoms; the film is strained by +2.3% and −1.2% in the plane and −0.1% along its normal", "values": {"valence_offset_eV": 1.4, "conduction_offset_eV": -2.37, "work_of_separation_J_per_m2": 1.12, "shortest_distance_across_A": 2.0, "interface_dipole_eV": 0.16, "alignment": "straddling (type I), with the lower conduction edge in MgSe and the higher valence edge in MgSe"}, "standard_errors": {}, "definitions": {"valence_offset_eV": "The film's valence edge less the substrate's.", "conduction_offset_eV": "The film's conduction edge less the substrate's.", "work_of_separation_J_per_m2": "The energy to part the interface into two relaxed slabs, with the film still strained.", "shortest_distance_across_A": "The shortest distance between an atom of the substrate and one of the film.", "interface_dipole_eV": "How far joining raises the film's levels against the substrate's, from where a common vacuum level puts them."}, "search": ["the learned potential PET-MAD, with D3's dispersion, relaxed 32 placings, and has a work of separation of 1.24 J/m² for this one", "YScO₃ ends, before relaxing and in one cell of its face, in O₂, O at 0.3 Å, Y₂Sc₂ at 1.0 Å, O at 1.7 Å", "MgSe ends, before relaxing and in one cell of its face, in MgSe, MgSe at 2.7 Å"], "other_endings": [], "bonding": "shortest distance across 2.00 Å (Mg–O, the film's atom first); contacts within 1.17 times their covalent radii and 0.7 Å of both atoms' shortest: Mg–O 4.4 per nm² at 2.00–2.03 Å, Se–Y 5.5 per nm² at 2.88–3.51 Å", "structure": {"cell_A": [[0.0, 7.888, 0.0], [-11.43, 0.0, 0.0], [0.0, 0.0, 50.4]], "symbols": "O O O Y Sc Sc Y O O O O O O Y Sc Sc Y O O O O O O Y Sc Sc Y O O O O O O Y Sc Sc Y O O O O O O Y Sc Sc Y O O O O O O Y Sc Sc Y O O O O O O Y Sc Sc Y O O O O O O Y Sc Sc Y O O O O O O Y Sc Sc Y O O O O O O Y Sc Sc Y O O O O O O Y Sc Sc Y O O O O O O Y Sc Sc Y O O O O O O Y Sc Sc Y O O O O O O Y Sc Sc Y O O O Mg Se Mg Se Mg Se Mg Se Mg Se Mg Se Mg Se Mg Se Mg Se Mg Se Mg Se Mg Se Mg Se Mg Se Mg Se Mg Se Mg Se Mg Se Mg Se Mg Se Mg Se Mg Se Mg Se Mg Se Mg Se Mg Se Mg Se Mg Se Mg Se Mg Se Mg Se Mg Se Mg Se Mg Se Mg Se Mg Se Mg Se Mg Se Mg Se Mg Se Mg Se Mg Se", "substrate_atoms": 140, "positions_from_the_learned_potential_A": [[-3.63, 3.76, 6.95], [-3.62, 0.18, 6.95], [-5.39, 5.92, 7.22], [-2.64, 1.97, 7.69], [-5.49, 7.85, 7.74], [-5.49, 3.98, 7.73], [-3.11, 5.92, 7.72], [-0.37, 1.97, 7.99], [-1.65, 4.49, 8.81], [-1.65, 7.34, 8.81], [-4.63, 4.36, 9.5], [-4.63, 7.46, 9.5], [-3.18, 1.97, 9.76], [-0.36, 5.91, 10.28], [-2.81, 7.87, 10.44], [-2.81, 3.96, 10.44], [-5.33, 1.97, 10.55], [-2.52, 5.92, 11.14], [-1.1, 3.38, 11.48], [-1.1, 0.57, 11.48], [-3.96, 3.41, 12.11], [-3.96, 0.53, 12.11], [-5.39, 5.92, 12.44], [-2.49, 1.97, 13.04], [-5.71, 0.0, 13.14], [-5.71, 3.94, 13.14], [-3.22, 5.92, 13.24], [-0.33, 1.97, 13.84], [-1.76, 4.48, 14.16], [-1.76, 7.36, 14.16], [-4.61, 4.48, 14.82], [-4.61, 7.36, 14.82], [-3.18, 1.97, 15.15], [-0.36, 5.92, 15.75], [-2.86, 0.0, 15.85], [-2.86, 3.94, 15.85], [-5.35, 1.97, 15.95], [-2.53, 5.92, 16.55], [-1.1, 3.41, 16.87], [-1.1, 0.53, 16.87], [-3.96, 3.41, 17.53], [-3.96, 0.53, 17.53], [-5.39, 5.92, 17.85], [-2.49, 1.97, 18.45], [-5.71, 0.0, 18.56], [-5.71, 3.94, 18.56], [-3.22, 5.92, 18.66], [-0.33, 1.97, 19.26], [-1.76, 4.48, 19.58], [-1.76, 7.36, 19.58], [-4.54, 4.5, 20.17], [-4.53, 7.32, 20.17], [-3.15, 1.97, 20.6], [-0.37, 5.92, 21.13], [-2.87, 0.0, 21.25], [-2.87, 3.94, 21.25], [-5.37, 1.98, 21.42], [-2.54, 5.92, 21.96], [-0.9, 3.78, 22.06], [-0.89, 0.17, 22.06], [-3.96, 3.4, 22.95], [-3.95, 0.54, 22.95], [-5.32, 5.92, 23.33], [-2.8, 1.97, 24.27], [-5.82, 0.01, 23.77], [-5.82, 3.95, 23.78], [-3.17, 5.92, 24.01], [-0.56, 1.97, 23.98], [-2.14, 4.14, 24.89], [-2.14, 7.69, 24.89], [-9.34, 3.76, 6.95], [-9.34, 0.18, 6.95], [-11.1, 5.92, 7.22], [-8.35, 1.97, 7.69], [-11.21, 7.85, 7.74], [-11.21, 3.98, 7.73], [-8.82, 5.92, 7.72], [-6.08, 1.97, 7.99], [-7.37, 4.49, 8.81], [-7.36, 7.34, 8.81], [-10.35, 4.36, 9.5], [-10.34, 7.46, 9.5], [-8.9, 1.97, 9.76], [-6.07, 5.91, 10.28], [-8.53, 7.87, 10.44], [-8.53, 3.96, 10.44], [-11.05, 1.97, 10.55], [-8.23, 5.92, 11.14], [-6.82, 3.38, 11.48], [-6.82, 0.57, 11.48], [-9.67, 3.41, 12.11], [-9.67, 0.53, 12.11], [-11.1, 5.92, 12.44], [-8.21, 1.97, 13.04], [0.0, 0.0, 13.14], [0.0, 3.94, 13.14], [-8.94, 5.92, 13.24], [-6.04, 1.97, 13.84], [-7.47, 4.48, 14.16], [-7.47, 7.36, 14.16], [-10.33, 4.48, 14.82], [-10.33, 7.36, 14.82], [-8.9, 1.97, 15.15], [-6.08, 5.92, 15.75], [-8.57, 0.0, 15.85], [-8.57, 3.94, 15.85], [-11.07, 1.97, 15.95], [-8.25, 5.92, 16.55], [-6.82, 3.41, 16.87], [-6.82, 0.53, 16.87], [-9.67, 3.41, 17.53], [-9.67, 0.53, 17.53], [-11.1, 5.92, 17.85], [-8.21, 1.97, 18.45], [0.0, 0.0, 18.56], [0.0, 3.94, 18.56], [-8.94, 5.92, 18.66], [-6.04, 1.97, 19.26], [-7.47, 4.48, 19.58], [-7.47, 7.36, 19.58], [-10.27, 4.5, 20.21], [-10.27, 7.33, 20.2], [-8.91, 1.97, 20.67], [-6.09, 5.92, 21.11], [-8.58, 7.88, 21.29], [-8.58, 3.95, 21.29], [-11.09, 1.98, 21.45], [-8.31, 5.92, 22.01], [-6.64, 3.77, 21.99], [-6.63, 0.17, 21.99], [-9.67, 3.45, 23.11], [-9.65, 0.45, 23.14], [-11.04, 5.91, 23.72], [-8.38, 1.97, 24.23], [-0.25, 7.88, 23.89], [-0.25, 3.95, 23.9], [-8.77, 5.94, 24.1], [-6.26, 1.98, 23.8], [-7.49, 4.2, 24.9], [-7.47, 7.65, 24.91], [-2.82, 3.95, 43.24], [-4.73, 5.92, 43.45], [-4.73, 5.93, 40.72], [-2.83, 3.95, 40.62], [-2.83, 3.95, 37.94], [-4.73, 5.92, 37.94], [-4.73, 5.92, 35.22], [-2.83, 3.95, 35.22], [-2.83, 3.95, 32.49], [-4.73, 5.92, 32.49], [-4.73, 5.92, 29.7], [-2.87, 3.96, 29.68], [-6.87, 4.08, 26.81], [-4.75, 5.91, 26.68], [-10.44, 3.95, 43.24], [-0.92, 5.92, 43.45], [-0.92, 5.93, 40.72], [-10.45, 3.95, 40.62], [-10.45, 3.95, 37.94], [-0.92, 5.92, 37.94], [-0.92, 5.92, 35.22], [-10.45, 3.95, 35.22], [-10.45, 3.95, 32.49], [-0.92, 5.92, 32.49], [-0.95, 5.92, 29.82], [-10.43, 3.92, 29.95], [-2.66, 4.04, 26.86], [-0.78, 5.92, 27.2], [-6.63, 3.95, 43.24], [-8.54, 5.92, 43.45], [-8.54, 5.93, 40.72], [-6.64, 3.95, 40.62], [-6.64, 3.95, 37.94], [-8.54, 5.92, 37.94], [-8.54, 5.92, 35.22], [-6.64, 3.95, 35.22], [-6.64, 3.95, 32.49], [-8.54, 5.92, 32.49], [-8.52, 5.92, 29.83], [-6.61, 3.94, 29.61], [-10.51, 3.93, 27.45], [-8.78, 5.92, 27.18], [-2.82, 0.01, 43.24], [-4.73, 1.97, 43.45], [-4.73, 1.98, 40.72], [-2.83, 0.01, 40.62], [-2.83, 0.01, 37.94], [-4.73, 1.98, 37.94], [-4.73, 1.98, 35.22], [-2.83, 0.01, 35.22], [-2.83, 0.01, 32.49], [-4.73, 1.98, 32.49], [-4.71, 1.98, 29.64], [-2.87, 7.88, 29.68], [-6.86, 7.77, 26.82], [-4.64, 1.97, 26.62], [-10.44, 0.01, 43.24], [-0.92, 1.97, 43.45], [-0.92, 1.98, 40.72], [-10.45, 0.01, 40.62], [-10.45, 0.01, 37.94], [-0.92, 1.98, 37.94], [-0.92, 1.98, 35.22], [-10.45, 0.01, 35.22], [-10.45, 0.01, 32.49], [-0.92, 1.98, 32.49], [-0.99, 1.98, 29.8], [-10.43, 0.04, 29.95], [-2.66, 7.79, 26.86], [-0.84, 1.98, 27.14], [-6.63, 0.01, 43.24], [-8.54, 1.97, 43.45], [-8.54, 1.98, 40.72], [-6.64, 0.01, 40.62], [-6.64, 0.01, 37.94], [-8.54, 1.98, 37.94], [-8.54, 1.98, 35.22], [-6.64, 0.01, 35.22], [-6.64, 0.01, 32.49], [-8.54, 1.98, 32.49], [-8.48, 1.98, 29.83], [-6.61, 0.01, 29.61], [-10.52, 0.03, 27.45], [-8.67, 1.98, 27.07]], "relaxed_positions_A": [[-3.63, 3.76, 6.95], [-3.62, 0.18, 6.95], [-5.39, 5.92, 7.22], [-2.64, 1.97, 7.69], [-5.49, 7.85, 7.74], [-5.49, 3.98, 7.73], [-3.11, 5.92, 7.72], [-0.37, 1.97, 7.99], [-1.65, 4.49, 8.81], [-1.65, 7.34, 8.81], [-4.63, 4.36, 9.5], [-4.63, 7.46, 9.5], [-3.18, 1.97, 9.76], [-0.36, 5.91, 10.28], [-2.81, 7.87, 10.44], [-2.81, 3.96, 10.44], [-5.33, 1.97, 10.55], [-2.52, 5.92, 11.14], [-1.1, 3.38, 11.48], [-1.1, 0.57, 11.48], [-3.96, 3.41, 12.11], [-3.96, 0.53, 12.11], [-5.39, 5.92, 12.44], [-2.49, 1.97, 13.04], [-5.71, 0.0, 13.14], [-5.71, 3.94, 13.14], [-3.22, 5.92, 13.24], [-0.33, 1.97, 13.84], [-1.76, 4.48, 14.16], [-1.76, 7.36, 14.16], [-4.61, 4.48, 14.82], [-4.61, 7.36, 14.82], [-3.18, 1.97, 15.15], [-0.36, 5.92, 15.75], [-2.86, 0.0, 15.85], [-2.86, 3.94, 15.85], [-5.35, 1.97, 15.95], [-2.53, 5.92, 16.55], [-1.1, 3.41, 16.87], [-1.1, 0.53, 16.87], [-3.96, 3.41, 17.53], [-3.96, 0.53, 17.53], [-5.39, 5.92, 17.85], [-2.49, 1.97, 18.45], [-5.71, 0.0, 18.56], [-5.71, 3.94, 18.56], [-3.22, 5.92, 18.66], [-0.33, 1.97, 19.26], [-1.76, 4.48, 19.58], [-1.76, 7.36, 19.58], [-4.54, 4.5, 20.18], [-4.54, 7.33, 20.18], [-3.15, 1.97, 20.61], [-0.38, 5.92, 21.13], [-2.86, 0.0, 21.24], [-2.86, 3.94, 21.24], [-5.36, 1.97, 21.41], [-2.54, 5.92, 21.96], [-0.9, 3.77, 22.06], [-0.9, 0.17, 22.06], [-3.95, 3.42, 22.97], [-3.95, 0.53, 22.96], [-5.32, 5.92, 23.33], [-2.78, 1.97, 24.26], [-5.81, 0.0, 23.77], [-5.82, 3.95, 23.76], [-3.16, 5.91, 24.0], [-0.54, 1.97, 23.98], [-2.12, 4.14, 24.91], [-2.12, 7.69, 24.9], [-9.34, 3.76, 6.95], [-9.34, 0.18, 6.95], [-11.1, 5.92, 7.22], [-8.35, 1.97, 7.69], [-11.21, 7.85, 7.74], [-11.21, 3.98, 7.73], [-8.82, 5.92, 7.72], [-6.08, 1.97, 7.99], [-7.37, 4.49, 8.81], [-7.36, 7.34, 8.81], [-10.35, 4.36, 9.5], [-10.34, 7.46, 9.5], [-8.9, 1.97, 9.76], [-6.07, 5.91, 10.28], [-8.53, 7.87, 10.44], [-8.53, 3.96, 10.44], [-11.05, 1.97, 10.55], [-8.23, 5.92, 11.14], [-6.82, 3.38, 11.48], [-6.82, 0.57, 11.48], [-9.67, 3.41, 12.11], [-9.67, 0.53, 12.11], [-11.1, 5.92, 12.44], [-8.21, 1.97, 13.04], [0.0, 0.0, 13.14], [0.0, 3.94, 13.14], [-8.94, 5.92, 13.24], [-6.04, 1.97, 13.84], [-7.47, 4.48, 14.16], [-7.47, 7.36, 14.16], [-10.33, 4.48, 14.82], [-10.33, 7.36, 14.82], [-8.9, 1.97, 15.15], [-6.08, 5.92, 15.75], [-8.57, 0.0, 15.85], [-8.57, 3.94, 15.85], [-11.07, 1.97, 15.95], [-8.25, 5.92, 16.55], [-6.82, 3.41, 16.87], [-6.82, 0.53, 16.87], [-9.67, 3.41, 17.53], [-9.67, 0.53, 17.53], [-11.1, 5.92, 17.85], [-8.21, 1.97, 18.45], [0.0, 0.0, 18.56], [0.0, 3.94, 18.56], [-8.94, 5.92, 18.66], [-6.04, 1.97, 19.26], [-7.47, 4.48, 19.58], [-7.47, 7.36, 19.58], [-10.27, 4.5, 20.21], [-10.27, 7.33, 20.21], [-8.91, 1.97, 20.67], [-6.1, 5.92, 21.1], [-8.59, 7.88, 21.28], [-8.59, 3.95, 21.28], [-11.1, 1.98, 21.44], [-8.3, 5.92, 22.01], [-6.64, 3.75, 21.99], [-6.64, 0.19, 21.99], [-9.66, 3.47, 23.13], [-9.65, 0.45, 23.15], [-11.04, 5.91, 23.72], [-8.35, 1.97, 24.22], [-0.23, 7.88, 23.89], [-0.22, 3.94, 23.89], [-8.77, 5.94, 24.09], [-6.21, 1.98, 23.84], [-7.48, 4.19, 24.91], [-7.47, 7.65, 24.92], [-2.82, 3.94, 43.29], [-4.72, 5.91, 43.5], [-4.72, 5.92, 40.77], [-2.82, 3.94, 40.67], [-2.82, 3.95, 37.99], [-4.72, 5.92, 37.99], [-4.72, 5.92, 35.27], [-2.82, 3.95, 35.27], [-2.82, 3.95, 32.54], [-4.72, 5.92, 32.54], [-4.71, 5.92, 29.69], [-2.85, 3.96, 29.74], [-6.87, 4.09, 26.81], [-4.74, 5.91, 26.71], [-10.44, 3.94, 43.29], [-0.91, 5.91, 43.5], [-0.91, 5.92, 40.77], [-10.44, 3.94, 40.67], [-10.44, 3.95, 37.99], [-0.91, 5.92, 37.99], [-0.91, 5.92, 35.27], [-10.44, 3.95, 35.27], [-10.44, 3.95, 32.54], [-0.91, 5.92, 32.54], [-0.94, 5.92, 29.85], [-10.42, 3.92, 29.99], [-2.63, 4.04, 26.87], [-0.77, 5.92, 27.23], [-6.63, 3.94, 43.29], [-8.53, 5.91, 43.5], [-8.53, 5.92, 40.77], [-6.63, 3.94, 40.67], [-6.63, 3.95, 37.99], [-8.53, 5.92, 37.99], [-8.53, 5.92, 35.27], [-6.63, 3.95, 35.27], [-6.63, 3.95, 32.54], [-8.53, 5.92, 32.54], [-8.51, 5.92, 29.85], [-6.6, 3.94, 29.65], [-10.5, 3.92, 27.49], [-8.78, 5.92, 27.2], [-2.82, 0.0, 43.29], [-4.72, 1.97, 43.5], [-4.72, 1.98, 40.77], [-2.82, 0.0, 40.67], [-2.82, 0.0, 37.99], [-4.72, 1.98, 37.99], [-4.72, 1.98, 35.27], [-2.82, 0.0, 35.27], [-2.82, 0.0, 32.54], [-4.72, 1.98, 32.54], [-4.69, 1.97, 29.57], [-2.85, 7.88, 29.74], [-6.85, 7.76, 26.82], [-4.61, 1.97, 26.69], [-10.44, 0.0, 43.29], [-0.91, 1.97, 43.5], [-0.91, 1.98, 40.77], [-10.44, 0.0, 40.67], [-10.44, 0.0, 37.99], [-0.91, 1.98, 37.99], [-0.91, 1.98, 35.27], [-10.44, 0.0, 35.27], [-10.44, 0.0, 32.54], [-0.91, 1.98, 32.54], [-0.98, 1.97, 29.84], [-10.42, 0.03, 29.99], [-2.64, 7.79, 26.87], [-0.83, 1.98, 27.18], [-6.63, 0.0, 43.29], [-8.53, 1.97, 43.5], [-8.53, 1.98, 40.77], [-6.63, 0.0, 40.67], [-6.63, 0.0, 37.99], [-8.53, 1.98, 37.99], [-8.53, 1.98, 35.27], [-6.63, 0.0, 35.27], [-6.63, 0.0, 32.54], [-8.53, 1.98, 32.54], [-8.47, 1.98, 29.85], [-6.6, 0.01, 29.65], [-10.5, 0.03, 27.49], [-8.67, 1.98, 27.09]], "largest_force_eV_per_A": 0.01}, "run_times": ["structure search with the learned potential PET-MAD and D3 (224 atoms): 402 s on 16 vCPUs (AMD EPYC).", "r²SCAN+rVV10 potentials and edges of a bulk crystal in our DFT code, 2 runs (2 to 20 atoms): 5 to 13 s each on 16 vCPUs (AMD EPYC).", "HSE06 band edges of a bulk crystal in our DFT code (20 atoms): 14 s on 60 vCPUs (AMD EPYC).", "HSE06 band edges of a bulk crystal in our DFT code (2 atoms): 6 s on 16 vCPUs (AMD EPYC).", "r²SCAN+rVV10 relaxation of a slab in our DFT code, 3 runs (84 to 224 atoms): 100 to 986 s each on 16 vCPUs (AMD EPYC).", "r²SCAN+rVV10 single point of a slab in our DFT code, 3 runs (84 to 224 atoms): 77 to 342 s each on 16 vCPUs (AMD EPYC)."]}